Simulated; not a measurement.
{"series": "Adsorption of compounds of Al on Ge(100)-(2×1), with one OH and one H on each dimer, and every OH on the same side of the row", "what_changes": "the ligands", "about": "These values are gathered from the members' own records, and the series may have further members that aren't given here. A pair of members is compared in the methods that have both. The methods disagree on it if two put it in opposite orders, each by more than any stated margin, and it's otherwise too close to tell if one is within that margin. Signs are counted likewise. A percentage is null where the mean size is within the margin. Agreement between methods doesn't show that they're right.", "quantities": [{"quantity": "adsorption energy, in eV", "methods_and_checks": ["Plane-wave PAW DFT, with one adsorbate in a periodic slab's cell. A learned potential proposed the poses, r²SCAN+rVV10 relaxed the best, and the other functionals took its lowest structure, which they relaxed again on metals and left as it was elsewhere, so another form may be lower in them. Each value is for the lowest structure found in which the adsorbate stays whole, counted from the clean slab and the free adsorbate, and is negative for binding. A member that reacted in every start, or in effect in its lowest structure, is missing. Reactions weren't searched for and no barrier was calculated, so a member with no remark on a lower product may be only metastable too. Members can also differ in their cell, as each one's coverage shows, and unlike surfaces in their slab's thickness and in how fully they're ended."], "members": [{"member": "AlCl3", "note": "0.8 per nm²; Al bonded to the surface's O at 1.81 Å, hydrogen-bonded; counted from the monomer, though its vapour can be largely dimers; its class is unchecked against measurements", "r²SCAN+rVV10": -2.37, "rev-vdW-DF2": -2.2, "RPBE-D3": -2.03, "HSE06-D3": -2.43, "ωB97M-V": -2.42}, {"member": "AlMe2Cl", "note": "0.8 per nm²; Al bonded to the surface's O at 1.87 Å, hydrogen-bonded; counted from the monomer, though its vapour can be largely dimers; its class is unchecked against measurements", "r²SCAN+rVV10": -1.92, "rev-vdW-DF2": -1.76, "RPBE-D3": -1.6, "HSE06-D3": -1.94, "ωB97M-V": -1.95}, {"member": "AlMe3", "note": "0.8 per nm²; Al bonded to the surface's O at 1.92 Å; counted from the monomer, though its vapour can be largely dimers; the search also met a lower product of a reaction, at -2.70 eV in r²SCAN+rVV10; its class is unchecked against measurements", "r²SCAN+rVV10": -1.53, "rev-vdW-DF2": -1.36, "RPBE-D3": -1.24, "HSE06-D3": -1.53, "ωB97M-V": -1.55}, {"member": "AlMe2(OiPr)", "note": "0.8 per nm²; Al bonded to the surface's O at 1.90 Å, hydrogen-bonded; counted from the monomer, though its vapour can be largely dimers; its class is unchecked against measurements", "r²SCAN+rVV10": -1.94, "rev-vdW-DF2": -1.73, "RPBE-D3": -1.58, "HSE06-D3": -1.94, "ωB97M-V": -1.97}, {"member": "AlEt3", "note": "0.8 per nm²; Al bonded to the surface's O at 1.91 Å; counted from the monomer, though its vapour can be largely dimers; the search also met a lower product of a reaction, at -2.89 eV in r²SCAN+rVV10; its class is unchecked against measurements", "r²SCAN+rVV10": -1.67, "rev-vdW-DF2": -1.48, "RPBE-D3": -1.35, "HSE06-D3": -1.69, "ωB97M-V": -1.73}], "agreement": {"margin": 0.05, "all methods": {"on_each_member's_sign": {"agree": 5, "disagree": 0}, "on_each_pair's_order": {"agree": 9, "disagree": 0, "too_close_to_tell": 1}}, "rev-vdW-DF2 against r²SCAN+rVV10": {"on_each_member's_sign": {"agree": 5, "disagree": 0}, "on_each_pair's_order": {"agree": 9, "disagree": 0, "too_close_to_tell": 1}, "mean_difference": 0.18, "mean_absolute_difference_as_percent_of_the_mean_size": 9.5, "mean_absolute_difference_in_changes_between_members_as_percent_of_their_mean_size": 6.2}, "RPBE-D3 against r²SCAN+rVV10": {"on_each_member's_sign": {"agree": 5, "disagree": 0}, "on_each_pair's_order": {"agree": 9, "disagree": 0, "too_close_to_tell": 1}, "mean_difference": 0.326, "mean_absolute_difference_as_percent_of_the_mean_size": 17.3, "mean_absolute_difference_in_changes_between_members_as_percent_of_their_mean_size": 8.2}, "HSE06-D3 against r²SCAN+rVV10": {"on_each_member's_sign": {"agree": 5, "disagree": 0}, "on_each_pair's_order": {"agree": 9, "disagree": 0, "too_close_to_tell": 1}, "mean_difference": -0.02, "mean_absolute_difference_as_percent_of_the_mean_size": 1.1, "mean_absolute_difference_in_changes_between_members_as_percent_of_their_mean_size": 7.2}, "ωB97M-V against r²SCAN+rVV10": {"on_each_member's_sign": {"agree": 5, "disagree": 0}, "on_each_pair's_order": {"agree": 9, "disagree": 0, "too_close_to_tell": 1}, "mean_difference": -0.038, "mean_absolute_difference_as_percent_of_the_mean_size": 2.0, "mean_absolute_difference_in_changes_between_members_as_percent_of_their_mean_size": 5.1}}}]}